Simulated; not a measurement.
{"what": "One Ne atom of 25 eV hits Si(100)-(2×1), with one Cl on each dimer atom, along the normal, as an ion from a plasma would", "aimed_at": "a point 0.1 Å from the highest Si atom", "series": "Other records change one of the energy, the projectile, the angle, the aim and the surface.", "method": "Born–Oppenheimer dynamics on r²SCAN forces from plane-wave PAW DFT in VASP, at a cutoff of 400 eV, with the PAW files Si_GW, H_GW, Cl_h and Ne_GW, the Γ point, Gaussian smearing of 0.08 eV and no dipole correction. Our script moved the atoms by velocity Verlet, with a varying time step. The slab was relaxed in r²SCAN, to forces of 0.03 eV/Å, and starts at rest, with no thermal or zero-point motion. The Ne arrives as a neutral atom with 25 eV far from the surface, and stands for an ion that has been neutralised on its way in. The atoms at the slab's back are on weak springs, with friction and a mass of at least 16 daltons, so that they take up the shock as a deep solid would. Atoms over 6.1 Å to the side of the first contact have a weaker friction, which takes up what would have spread sideways, unless the projectile has touched them or they're off their sites. Spin-polarised states are tried as atoms come loose. They're also tried every 70 steps while a bond is broken. If a trial's state is lower, and the atom or group that gains the moment is loose, that gets the difference back as motion, having been pulled back by too high a state. Otherwise the difference is lost. Whatever comes clear of the slab is taken out of the cell, and its energy is corrected for the rest of its way by calculating it and the slab apart. The run ends 60 fs after the last atom had 1 eV or was on its way out, or at a limit of time or steps. It goes on for up to 510 fs after the hardest collision while a halogen, or a projectile heavier than He, is driven in and most of the energy is potential, since it may then rebound. If a bond has changed, an atom other than H is over 2 Å from its place, or the slab has gained or lost an atom, it's then relaxed with its back held, which is a sudden quench.", "surface": "The slab was cut from the bulk crystal, with 7 atomic layers and an H-capped back. The lowest 2 layers and their H are held. For this impact it was repeated sideways, to 2 times the area and thickened by 2.7 Å of its crystal. The cell is Si₁₄₄Cl₁₆H₃₂, over 236 Å², and 13.6 Å thick. Here only 64 atoms count as its back, and the rest are free.", "known_errors": "This is one trajectory, and no yield or mean. The first collision changes smoothly with the aim and the energy, but what leaves and what damage stays can change wholly with a shift of a few tenths of an Å, as a real surface's vibrations would bring. The surface is undamaged, where one under a plasma is soon disordered. The electrons stay in their ground state, so an ion's neutralisation energy and any heating of the electrons are left out. Along the part of its path that lies no more than 1 Å outside the slab, Lindhard and Scharff's formula puts the projectile's loss to them at 0.7 eV (3% of its energy), which is only a rough guide for so slow an atom. The usual cells' sizes and frictions were tested with the learned potential NEP89 and a ZBL repulsion, on 780 impacts of Ar at 25 to 75 eV on 13 surfaces, against cells of about 800 to 1,500 atoms, which for the amorphous ones were wider but no deeper. The projectile's fate was the same in 97%, and the energy that it kept differed by a mean 0.4% of the impact's. Where either cell lost an atom off its top, both lost as many in about 70%. The counts of broken bonds differed by 28% of their mean. This sort of impact hasn't been checked against measurements.", "depths": "Depths count down from the host's top, which is the highest atom of its own elements in the slab at rest, outside any loose molecule, and are negative above that. Bonds are judged by distance.", "first_atoms_near_the_line_of_flight_in_r²SCAN": [{"atom": "Cl", "depth_Å": -1.93, "off_the_line_by_Å": 0.75, "bonded_to": "1 Si", "its_shortest_bond_Å": 2.06, "Bader_charge_e": -0.73}, {"atom": "Si", "depth_Å": 0.0, "off_the_line_by_Å": 0.1, "bonded_to": "3 Si and 1 Cl", "its_shortest_bond_Å": 2.06, "Bader_charge_e": 0.68}, {"atom": "Si", "depth_Å": 1.21, "off_the_line_by_Å": 1.95, "bonded_to": "4 Si", "its_shortest_bond_Å": 2.35}, {"atom": "Si", "depth_Å": 4.02, "off_the_line_by_Å": 1.18, "bonded_to": "4 Si", "its_shortest_bond_Å": 2.33}], "outcome_in_r²SCAN": "The Ne is reflected, and keeps 1.05 eV (4.2% of its energy). Nothing else leaves within 527 fs. Once relaxed, atoms of the slab that have moved by over 1 Å: 2 Si and 4 Cl (the deepest began level with the host's top). The furthest move is 4.74 Å. Bonds between its remaining atoms that are broken: 3 Si–Si and 2 Si–Cl. New ones: 4 Si–Cl (2.14 to 2.39 Å).", "the_trajectory_in_r²SCAN": {"fs": 527, "steps": 203, "the_projectile's_greatest_depth_Å": -2.14, "its_closest_approaches_Å": {"Cl": 1.4, "Si": 2.32}, "what_came_clear": [{"what": "Ne", "through": "the top", "clear_after_fs": 170, "kinetic_energy_far_away_eV": 1.05, "degrees_from_the_normal": 18, "turned_by_degrees": 162, "cost_of_the_rest_of_its_way_when_taken_out_eV": -0.01}], "greatest_kinetic_energy_of_one_of_the_slab's_atoms_eV": {"Si": {"in_the_trajectory": 1.36, "from_a_head-on_collision_of_two_free_atoms": 24.33}, "Cl": {"in_the_trajectory": 11.98, "from_a_head-on_collision_of_two_free_atoms": 23.12}}, "where_the_energy_is_at_the_end_eV": {"the_motion_of_all_that_left": 1.05, "the_motion_of_all_that_stayed": 5.16, "potential_energy": 11.2, "taken_up_by_friction": 7.45, "lost_by_the_total's_error": 0.15}, "some_steps": {"columns": ["fs", "the projectile's depth, Å", "its kinetic energy, eV", "its nearest atom, Å", "the slab's kinetic energy, eV", "the potential energy, eV"], "rows": [[0.8, -5.06, 24.99, "Cl 3.21", 0.0, 0.01], [5.0, -4.41, 24.86, "Cl 2.59", 0.0, 0.13], [9.3, -3.76, 23.32, "Cl 1.98", 0.02, 1.62], [13.9, -3.13, 14.6, "Cl 1.48", 0.96, 9.41], [16.3, -2.89, 9.46, "Cl 1.40", 3.33, 12.24], [20.5, -2.63, 8.6, "Cl 1.65", 9.7, 6.53], [27.2, -2.39, 9.8, "Cl 2.17", 12.59, 2.48], [36.2, -2.18, 2.42, "Cl 1.65", 14.54, 7.94], [65.0, -2.26, 2.61, "Cl 2.97", 13.27, 9.03], [94.9, -2.55, 0.83, "Cl 2.09", 11.04, 12.75], [118.9, -3.15, 1.0, "Cl 2.82", 7.93, 15.41], [160.9, -4.39, 1.04, "Cl 3.45", 7.6, 15.14], [202.9, null, null, null, 7.58, 14.47], [496.9, null, null, null, 5.82, 11.01]]}}, "the_hardest_collision": {"about": "The step with the greatest force on the projectile, before anything had left. Its potential energy counts from the slab at rest and the projectile far away, and is a single point in each method on r²SCAN's structures. ", "fs": 16.3, "depth_Å": -2.89, "nearest_atom": "Cl", "distance_Å": 1.4, "r²SCAN_force_eV_per_Å": 35.3, "the_projectile's_kinetic_energy_eV": 9.46, "potential_energy_eV": {"r²SCAN": 12.24, "r²SCAN+rVV10": 12.16, "PBEsol": 11.61, "RPBE": 12.36, "HSE06": 12.16}, "the_methods'_spread": "0.75 eV, which is 3% of the impact's energy"}, "afterwards": {"about": "The slab was relaxed in r²SCAN to forces of 0.05 eV/Å, which can leave a few tenths of an eV of strain. The lasting energy is that of this slab, and of each atom or group that was taken out, relaxed and at rest, over the untouched slab's and the free projectile's. The other methods' are single points on r²SCAN's structures. One k-point couples the damage to its periodic images, so each method's value includes +0.41 eV, by which a shifted 2×2 mesh changes r²SCAN's on the same structures.", "lasting_energy_eV (negative is downhill)": {"r²SCAN": 7.08, "r²SCAN+rVV10": 6.92, "PBEsol": 6.08, "RPBE": 7.21}, "methods_on_its_sign": "they agree", "starting_places_with_no_like_atom_within_1_Å": "2 Si and 4 Cl", "the_furthest_moves_of_over_1_Å": ["Cl from 2.11 -2.23 1.94 to 4.46 -6.10 0.54", "Cl from -0.59 0.46 1.93 to -3.99 2.21 0.57", "Cl from -3.33 3.20 1.94 to -0.93 2.57 1.53", "Cl from 4.85 -4.97 1.93 to 4.38 -3.04 1.74", "Si from -3.82 3.69 0.00 to -2.51 3.98 1.21", "Si from 5.34 -5.47 0.00 to 5.92 -4.34 1.09"]}, "starting_structure": {"about": "36 atoms at and beneath the first contact, relaxed in r²SCAN. All places are in Cartesian Å, with x and y from the aim, and z from the host's top. The line of flight crosses x = y = 0 at z = 0.00.", "cell": [[10.872, 10.872, 0.0], [-10.872, 10.872, 0.0], [0.0, 0.0, 27.6]], "r²SCAN_gap_on_these_k-points_eV": 1.22, "atoms": ["Cl 2.11 -2.23 1.94", "Cl -3.33 3.20 1.94", "Cl 4.82 0.48 1.94", "Cl -0.61 -4.95 1.94", "Cl -0.59 0.46 1.93", "Cl 2.13 3.18 1.93", "Cl -3.31 -2.25 1.93", "Si 1.62 -1.74 0.00", "Si 4.33 0.97 0.00", "Si -1.10 -4.46 0.00", "Si -3.82 3.69 0.00", "Si -0.09 -0.03 0.00", "Si 2.62 2.68 0.00", "Si -2.81 -2.75 0.00", "Si 3.41 -0.82 -1.21", "Si 0.69 -3.54 -1.21", "Si -2.02 4.61 -1.21", "Si -4.74 1.90 -1.21", "Si 0.83 1.76 -1.21", "Si -1.89 -0.96 -1.21", "Si 3.55 4.48 -1.21", "Si -4.61 -3.67 -1.21", "Si -0.60 3.19 -2.45", "Si -3.32 0.47 -2.45", "Si 4.84 -2.25 -2.45", "Si 2.12 -4.96 -2.45", "Si 2.12 0.47 -2.69", "Si -0.59 -2.25 -2.69", "Si -1.96 1.83 -3.84", "Si 0.76 4.54 -3.84", "Si -4.67 -0.89 -3.84", "Si 0.77 -0.89 -4.02", "Si 3.48 1.82 -4.02", "Si -1.95 -3.61 -4.02", "Si -0.62 0.49 -5.29", "Si 2.15 -2.28 -5.29"]}, "run_times": ["r²SCAN relaxation in VASP (192 atoms): 1,309 s on 32 vCPUs (AMD EPYC).", "single points of a free atom or molecule in VASP, in several spin states (r²SCAN) (1 atoms): 35 s on 16 vCPUs (AMD EPYC).", "a leg of a r²SCAN trajectory in VASP, 5 runs (193 atoms): 1,304 to 7,411 s each on 32 vCPUs (AMD EPYC).", "single points in VASP (r²SCAN, r²SCAN+rVV10, PBEsol, RPBE), 3 runs (192 to 193 atoms): 388 to 635 s each on 32 vCPUs (AMD EPYC, Intel Xeon).", "single points of a free atom or molecule in VASP, in several spin states (r²SCAN, r²SCAN+rVV10, PBEsol, RPBE) (1 atoms): 72 s on 16 vCPUs (AMD EPYC).", "r²SCAN relaxation in VASP, after an impact (192 atoms): 3,112 s on 32 vCPUs (Intel Xeon).", "single point in VASP (r²SCAN), 2 runs (192 atoms): 633 to 911 s each on 32 vCPUs (Intel Xeon).", "r²SCAN single point in VASP, with Bader's charges by critic2 (192 atoms): 836 s on 32 vCPUs (Intel Xeon).", "single points in VASP (r²SCAN, HSE06), 2 runs (192 to 193 atoms): 1,862 to 2,152 s each on 32 vCPUs (AMD EPYC).", "single points of a free atom or molecule in VASP, in several spin states (r²SCAN, HSE06) (1 atoms): 44 s on 16 vCPUs (AMD EPYC)."]}